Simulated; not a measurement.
{"series": "Reactions of GeH3Cl in the gas: exchange at Ge–Cl", "what_changes": "the other molecule", "about": "These values are gathered from the members' own records, and the series may have further members that aren't given here. A pair of members is compared in the methods that have both. The methods disagree on it if two put it in opposite orders, each by more than any stated margin, and it's otherwise too close to tell if one is within that margin. Signs are counted likewise. A percentage is null where the mean size is within the margin. Agreement between methods doesn't show that they're right.", "quantities": [{"quantity": "the reaction's enthalpy at 298 K, in kJ/mol", "methods_and_checks": ["Single points in def2-TZVPD in PySCF, on ωB97X-D3(BJ) structures (or in a few cases ωB97X-V's) that the learned potential OrbMol-v2 proposed, with harmonic thermal terms. Each is one reaction of free molecules in the gas, which was listed by rule, and the pair may react faster in another way. Against measurements on small molecules, ωB97M-V missed three of our five marks. Its reaction enthalpies are off by 7 kJ/mol on average (8%) in 27 cases with no transition metal, which passed, and by 20 (24%) in 14 with one, which missed. Its 16 rates of abstraction are off threefold on average, which passed. Its 12 other rates are off twentyfold, and their changes between like cases by 106%, which missed. The worst are its only two of transition metals: Ti(NMe2)4 with NH3 is ten million times too slow, for no known reason, and Fe(CO)4 with H2, which changes spin, 20,000 times too fast. Its 20 activation energies are off by 7 kJ/mol (42%), which missed. In that order CCSD(T), which lacks that Ti case, is off by 6%, 16%, elevenfold, eightfold and 21%. Four more cases have no calculated rate. Nearly all the rates are of silanes and germanes, and none is of Mo, W, Ru, Rh or Ir, nor of an exchange between centres, a silylation, an addition to an oxo or a transfer of O."], "members": [{"member": "GeH3Cl + AlH3 → GeH4 + AlH2Cl", "note": "Its own record has doubts.", "ωB97M-V": -97.6, "PW6B95-D3(BJ)": -96.9, "PBE0-D3(BJ)": -96.8, "r²SCAN-D4": -102.0}, {"member": "GeH3Cl + BH3 → GeH4 + BH2Cl", "ωB97M-V": -33.3, "PW6B95-D3(BJ)": -35.2, "PBE0-D3(BJ)": -36.6, "r²SCAN-D4": -38.0}, {"member": "GeH3Cl + SiH4 → GeH4 + SiH3Cl", "ωB97M-V": -21.3, "PW6B95-D3(BJ)": -19.6, "PBE0-D3(BJ)": -20.4, "r²SCAN-D4": -21.9}], "agreement": {"margin": 4.0, "all methods": {"on_each_member's_sign": {"agree": 3, "disagree": 0}, "on_each_pair's_order": {"agree": 3, "disagree": 0}}, "PW6B95-D3(BJ) against ωB97M-V": {"on_each_member's_sign": {"agree": 3, "disagree": 0}, "on_each_pair's_order": {"agree": 3, "disagree": 0}, "mean_difference": 0.167, "mean_absolute_difference_as_percent_of_the_mean_size": 2.8, "mean_absolute_difference_in_changes_between_members_as_percent_of_their_mean_size": 4.7}, "PBE0-D3(BJ) against ωB97M-V": {"on_each_member's_sign": {"agree": 3, "disagree": 0}, "on_each_pair's_order": {"agree": 3, "disagree": 0}, "mean_difference": -0.533, "mean_absolute_difference_as_percent_of_the_mean_size": 3.3, "mean_absolute_difference_in_changes_between_members_as_percent_of_their_mean_size": 5.5}, "r²SCAN-D4 against ωB97M-V": {"on_each_member's_sign": {"agree": 3, "disagree": 0}, "on_each_pair's_order": {"agree": 3, "disagree": 0}, "mean_difference": -3.23, "mean_absolute_difference_as_percent_of_the_mean_size": 6.4, "mean_absolute_difference_in_changes_between_members_as_percent_of_their_mean_size": 5.4}}}, {"quantity": "the enthalpy of the fastest path's highest saddle over the free reactants at 298 K, in kJ/mol", "methods_and_checks": ["Single points in def2-TZVPD in PySCF, on ωB97X-D3(BJ) structures (or in a few cases ωB97X-V's) that the learned potential OrbMol-v2 proposed, with harmonic thermal terms. Each is one reaction of free molecules in the gas, which was listed by rule, and the pair may react faster in another way. Against measurements on small molecules, ωB97M-V missed three of our five marks. Its reaction enthalpies are off by 7 kJ/mol on average (8%) in 27 cases with no transition metal, which passed, and by 20 (24%) in 14 with one, which missed. Its 16 rates of abstraction are off threefold on average, which passed. Its 12 other rates are off twentyfold, and their changes between like cases by 106%, which missed. The worst are its only two of transition metals: Ti(NMe2)4 with NH3 is ten million times too slow, for no known reason, and Fe(CO)4 with H2, which changes spin, 20,000 times too fast. Its 20 activation energies are off by 7 kJ/mol (42%), which missed. In that order CCSD(T), which lacks that Ti case, is off by 6%, 16%, elevenfold, eightfold and 21%. Four more cases have no calculated rate. Nearly all the rates are of silanes and germanes, and none is of Mo, W, Ru, Rh or Ir, nor of an exchange between centres, a silylation, an addition to an oxo or a transfer of O."], "members": [{"member": "GeH3Cl + AlH3 → GeH4 + AlH2Cl", "note": "Its own record has doubts.", "ωB97M-V": -3.5, "PW6B95-D3(BJ)": -12.7, "PBE0-D3(BJ)": -15.6, "r²SCAN-D4": -17.8}, {"member": "GeH3Cl + BH3 → GeH4 + BH2Cl", "ωB97M-V": 39.7, "PW6B95-D3(BJ)": 28.1, "PBE0-D3(BJ)": 22.3, "r²SCAN-D4": 25.9}, {"member": "GeH3Cl + SiH4 → GeH4 + SiH3Cl", "ωB97M-V": 181.6, "PW6B95-D3(BJ)": 173.2, "PBE0-D3(BJ)": 169.5, "r²SCAN-D4": 171.7}], "agreement": {"margin": 4.0, "all methods": {"on_each_member's_sign": {"agree": 2, "disagree": 0, "too_close_to_tell": 1}, "on_each_pair's_order": {"agree": 3, "disagree": 0}}, "PW6B95-D3(BJ) against ωB97M-V": {"on_each_member's_sign": {"agree": 2, "disagree": 0, "too_close_to_tell": 1}, "on_each_pair's_order": {"agree": 3, "disagree": 0}, "mean_difference": -9.73, "mean_absolute_difference_as_percent_of_the_mean_size": 13.0, "mean_absolute_difference_in_changes_between_members_as_percent_of_their_mean_size": 1.7}, "PBE0-D3(BJ) against ωB97M-V": {"on_each_member's_sign": {"agree": 2, "disagree": 0, "too_close_to_tell": 1}, "on_each_pair's_order": {"agree": 3, "disagree": 0}, "mean_difference": -13.9, "mean_absolute_difference_as_percent_of_the_mean_size": 18.5, "mean_absolute_difference_in_changes_between_members_as_percent_of_their_mean_size": 2.9}, "r²SCAN-D4 against ωB97M-V": {"on_each_member's_sign": {"agree": 2, "disagree": 0, "too_close_to_tell": 1}, "on_each_pair's_order": {"agree": 3, "disagree": 0}, "mean_difference": -12.7, "mean_absolute_difference_as_percent_of_the_mean_size": 16.9, "mean_absolute_difference_in_changes_between_members_as_percent_of_their_mean_size": 2.4}}}]}